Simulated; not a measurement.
{"formula": "Sr3SeO6", "space_group": "Cc", "property": "Bader charges", "method": {"name": "r²SCAN, with Bader's analysis of the density", "program": "our DFT code", "known_error": "In our tests on over 100 crystals, our DFT code's and VASP's mean charges of an element differed by 0.01 e in the median, and by about 0.3 e at most, in perchlorates, where our DFT code's match a calculation with all the electrons."}, "notes": ["Sites are numbered by element in the order of the structure's list, and are given only where an element's atoms differ by 0.05 e or more.", "A Bader charge is not an oxidation state: in a salt it's usually smaller, and in an alloy it also counts how the atoms share the space.", "Our own script averages the atoms' charges, and gives any maximum of the density on a bond between two like atoms of a non-metal or metalloid to those atoms.", "The remaining notes are on the crystal's structure and ground state.", "The gap in r²SCAN is typically 20 to 30% too narrow, by our tests."], "caution": "The crystal's structure or ground state is in some doubt; see the notes after the results.", "structure": {"cell": {"a": 9.879, "b": 17.402, "c": 9.89, "beta": 108.12}, "sites": [["Sr", "4a", 0, 0.0698, 0], ["Sr", "4a", 0.0479, 0.2434, 0.5323], ["Sr", "4a", 0.0541, 0.3933, 0.0281], ["Sr", "4a", 0.1051, 0.4314, 0.402], ["Sr", "4a", 0.1818, 0.0816, 0.3633], ["Sr", "4a", 0.1906, 0.2227, 0.9355], ["Sr", "4a", 0.2607, 0.0902, 0.7273], ["Sr", "4a", 0.2868, 0.4046, 0.7807], ["Sr", "4a", 0.2916, 0.2664, 0.2978], ["Se", "4a", 0.4002, 0.2534, 0.6451], ["Se", "4a", 0.4029, 0.416, 0.1432], ["Se", "4a", 0.4043, 0.0831, 0.1515], ["O", "4a", 0.0029, 0.1796, 0.2674], ["O", "4a", 0.0043, 0.2397, 0.0287], ["O", "4a", 0.0105, 0.3252, 0.2409], ["O", "4a", 0.0159, 0.087, 0.5285], ["O", "4a", 0.0265, 0.3445, 0.7601], ["O", "4a", 0.0289, 0.1447, 0.7691], ["O", "4a", 0.053, 0.4752, 0.6445], ["O", "4a", 0.2521, 0.1408, 0.1592], ["O", "4a", 0.2739, 0.0131, 0.0503], ["O", "4a", 0.2802, 0.2443, 0.7457], ["O", "4a", 0.2798, 0.4747, 0.012], ["O", "4a", 0.2824, 0.3312, 0.54], ["O", "4a", 0.2906, 0.1816, 0.5211], ["O", "4a", 0.2917, 0.4155, 0.2577], ["O", "4a", 0.3106, 0.3305, 0.0547], ["O", "4a", 0.4039, 0.0318, 0.3152], ["O", "4a", 0.404, 0.1324, 0.988], ["O", "4a", 0.4952, 0.4996, 0.2321]], "relaxed_in": "r²SCAN", "starting_structure": "a guess, made by putting other elements into another crystal's structure, and relaxing or resizing it with learned potentials"}, "values": {"mean_charges_e": {"Sr": 1.61, "Se": 2.87, "O": -1.28}, "charges_of_unlike_sites_e": {"Sr1": 1.63, "Sr2": 1.63, "Sr3": 1.61, "Sr4": 1.61, "Sr5": 1.59, "Sr6": 1.58, "Sr7": 1.6, "Sr8": 1.64, "Sr9": 1.62, "Se1": 2.91, "Se2": 2.9, "Se3": 2.82}, "mean_basin_volumes_Å3": {"Sr": 16.0, "Se": 6.3, "O": 13.4}}, "ground_state": {"method": "r²SCAN", "program": "our DFT code", "energy_above_hull_meV_per_atom": 0, "magnetic_order": "none"}, "notes_on_the_results": {"notes": ["The remaining notes are on the crystal's structure and ground state.", "Learned potentials relaxed some other structures of this formula and put them higher, and DFT didn't calculate them, so one may still be lower."]}, "run_times": {"this_property": ["Our DFT code, r²SCAN single point with Bader charges (60 atoms, 60 k-points): 78 s on 16 vCPUs (AMD EPYC)."]}}